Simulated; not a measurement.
{"material": "Pm-3m ZrRh₃(110) on Pm-3m LaAlO₃(110)", "family": "metals on semiconductors and insulators", "design": {"substrate": "LaAlO3 Pm-3m", "film": "ZrRh3", "fit": 1}, "method": "One abrupt interface between two stoichiometric slabs in vacuum, at 0 K, with the film strained to the substrate. Indices are on the axes of each space group's standard setting. Each crystal was relaxed beforehand in r²SCAN+rVV10 in VASP. The learned potential PET-MAD ranked its faces and endings, and with D3 chose the arrangement, and but for magnetic metals and some other magnets set the film's thinning and inner displacements and each slab's far face, which DFT holds as they are. r²SCAN+rVV10 in our DFT code (PAW, 480 eV, dipole correction) relaxed up to 6 Å on each side of the interface, and the same atoms of each slab alone, for up to three pairs of endings. The values are those of the pair with the highest work of separation less the cost of its two cuts, which is the potential's less what the bare slabs gain in DFT. Band edges are those of the unstrained bulk crystals in HSE06, plus any spin–orbit shift from r²SCAN in VASP, lined up by the atoms' potentials in each slab's middle, and followed to the interface along any field there.", "check_against_measurements": {"summary": "The barriers were compared with published measurements on 249 pairs, whatever face was measured and with a pair's two barriers related by its measured gap, and were 0.45 eV off for electrons and 0.53 for holes (root mean square), with the largest misses on wide gaps. Their differences between two substrates under one metal beat predicting none, though for electrons only narrowly without the gaps of over 5 eV, but those between two metals on one substrate didn't: they were 0.44 eV off against 0.38, though 70% of those measured at 0.2 eV or more had the right sign. The works were compared with those of 62 pairs, mostly from liquid drops on ceramics or glass and then raised by 28% (the median by which the solid metals' calculated surface energies exceed their liquids' measured surface tensions), and were 0.76 J/m² too high on average, most of all on nitrides, SiC and diamond, and their differences were worse than predicting none (1.04 against 0.54 J/m²). The dipole is unchecked. Where two metals' barriers were calculated to differ by 0.65 eV or more, the measured difference was typically a third of that, so a ranking of metals is the calculation's, and may not hold in real contacts. The 25 electron barriers that were calculated at 0.6 eV or less, with 1.5 eV or more for holes, were 0.5 eV too low on average. About a fifth of the library was added after this comparison: most of its magnets, ordered alloys and semimetals, every crystal of over 24 atoms, and those with Pr, Nd or a noble gas. Eleven electron barriers with those metals, seven of them Cr's, were then 0.77 eV off, or 0.43 without Cr on BN, which was 2.2 eV too low. Three more were stopped unfinished.", "properties": {"electron barrier": {"bar": "missed, with an error in a change of substrate of 0.63 eV, against a bar of 0.40 and 1.31 for predicting no change", "least_change_taken_as_resolved": "0.65 eV"}, "hole barrier": {"bar": "missed, with an error in a change of substrate of 0.80 eV, against a bar of 0.40 and 1.71 for predicting no change", "least_change_taken_as_resolved": "0.8 eV"}}, "failed": {"a barrier's change between two metals on one substrate": "an error of 0.44 eV, against a bar of 0.40 and 0.38 for predicting no change", "work of separation": "an error in a change of 1.04 J/m², against a bar of 0.45 and 0.54 for predicting no change"}}, "known_limit": "Against measurements of liquid metals on crystals with a gap, this method's works of separation did worse than predicting no change. They are those of ideal, clean faces, and can be many times the measured ones, above all on diamond, SiC and nitrides.", "warnings": ["Nothing tests how far the two crystals would react in time, or whether this interface could be grown. Other faces, endings or oxygen contents can give very different values."], "caution": "Some of these results are doubtful; see the notes after them.", "substrate": {"formula": "LaAlO3", "space_group": "Pm-3m", "lattice_lengths_A": [3.775, 3.775, 3.775], "face": "(110)", "cells_in_the_ending": 1, "outer_planes_before_relaxing": "O, LaAlO at 1.3 Å, O₂ at 2.7 Å (the cut goes through a plane of O₂, and leaves it partly filled, with O)", "on_the_relaxed_bare_face": "each element's outermost atom lies at a depth of 0.0 Å for O, 0.9 Å for La and 1.1 Å for Al", "hse06_gap_eV": 4.87, "r2scan_rvv10_gap_without_spin_orbit_coupling_eV": 4.0, "spin_orbit_coupling_included": true, "bare_ionisation_energy_eV": 7.4, "bare_electron_affinity_eV": 2.53}, "film": {"formula": "ZrRh3", "space_group": "Pm-3m", "lattice_lengths_A": [3.922, 3.922, 3.922], "face": "(110)", "cells_in_the_ending": 1, "outer_planes_before_relaxing": "ZrRh, Rh₂ at 1.4 Å, ZrRh at 2.8 Å", "on_the_relaxed_bare_face": "each element's outermost atom lies at a depth of 0.0 Å for Rh and 0.1 Å for Zr", "note": "The lattice lengths are the unstrained crystal's, and the bare levels the strained film's.", "bare_work_function_eV": 3.92}, "fit": "1 cell of ZrRh₃(110) on 1 of LaAlO₃(110), with [001] along [001], in 20.2 Å² and 55 atoms; the film is strained by −3.8% and −3.8% in the plane and +3.3% along its normal", "values": {"electron_barrier_eV": 1.2, "hole_barrier_eV": 3.66, "work_of_separation_J_per_m2": 2.16, "shortest_distance_across_A": 2.06, "interface_dipole_eV": 0.19}, "standard_errors": {}, "definitions": {"electron_barrier_eV": "The substrate's conduction edge less the Fermi level.", "hole_barrier_eV": "The Fermi level less the substrate's valence edge.", "work_of_separation_J_per_m2": "The energy to part the interface into two relaxed slabs, with the film still strained.", "shortest_distance_across_A": "The shortest distance between an atom of the substrate and one of the film.", "interface_dipole_eV": "How far joining raises the film's levels against the substrate's, from where a common vacuum level puts them."}, "search": ["the learned potential PET-MAD, with D3's dispersion, relaxed 32 placings of 2 pairs of endings, and has a work of separation of 2.47 J/m² for this one", "LaAlO₃ ends, before relaxing and in one cell of its face, in O, LaAlO at 1.3 Å, O₂ at 2.7 Å (the cut goes through a plane of O₂, and leaves it partly filled, with O)", "ZrRh₃ ends, before relaxing and in one cell of its face, in ZrRh, Rh₂ at 1.4 Å, ZrRh at 2.8 Å"], "other_endings": ["in the same DFT with ZrRh₃ ending in Rh₂, ZrRh at 1.4 Å, Rh₂ at 2.8 Å, which ranks 0.35 J/m² behind: electron barrier 1.27 eV, hole barrier 3.60 eV, dipole +0.67 eV and work of separation 1.84 J/m², with a bare work function of 4.47 eV for ZrRh₃ and Rh–O nearest across (its joined cell's furthest atom, of O, moved 0.29 Å)"], "bonding": "shortest distance across 2.06 Å (Zr–O, the film's atom first); contacts within 1.17 times their covalent radii and 0.7 Å of both atoms' shortest: Zr–O 5.0 per nm² at 2.06 Å, Rh–La 9.9 per nm² at 3.59–3.60 Å", "structure": {"cell_A": [[3.775, 0.0, 0.0], [0.0, 5.338, 0.0], [0.0, 0.0, 46.08]], "symbols": "O La Al O O O La Al O O O La Al O O O La Al O O O La Al O O O La Al O O O La Al O O Rh Rh Zr Rh Rh Rh Zr Rh Rh Rh Zr Rh Rh Rh Zr Rh Rh Rh Zr Rh", "substrate_atoms": 35, "positions_from_the_learned_potential_A": [[1.89, 4.32, 6.68], [0.0, 5.28, 7.65], [1.89, 2.82, 7.76], [0.0, 2.53, 7.58], [1.89, 1.28, 8.89], [1.89, 3.9, 9.21], [3.77, 2.65, 10.39], [1.89, 0.0, 10.37], [0.0, 0.02, 10.37], [1.89, 4.06, 11.78], [1.89, 1.38, 11.66], [0.0, 0.0, 13.04], [1.89, 2.67, 13.04], [0.0, 2.67, 13.04], [1.89, 1.33, 14.38], [1.89, 4.0, 14.38], [0.0, 2.67, 15.71], [1.89, 0.0, 15.71], [0.0, 0.0, 15.71], [1.89, 4.0, 17.05], [1.89, 1.33, 17.05], [0.0, 0.0, 18.38], [1.89, 2.67, 18.38], [0.0, 2.67, 18.38], [1.89, 1.38, 19.79], [1.89, 4.05, 19.67], [3.77, 2.67, 21.01], [1.89, 5.32, 21.07], [0.0, 0.01, 21.09], [1.89, 3.87, 22.24], [1.89, 1.17, 22.6], [0.0, 5.34, 23.8], [1.89, 2.71, 23.63], [0.0, 2.57, 23.68], [1.89, 4.14, 24.78], [0.01, 5.17, 39.39], [0.01, 2.45, 39.4], [1.89, 3.81, 38.09], [1.89, 1.14, 38.06], [0.01, 2.48, 36.65], [0.01, 5.14, 36.66], [1.89, 1.14, 35.24], [1.89, 3.81, 35.23], [0.01, 5.15, 33.83], [0.01, 2.48, 33.83], [1.89, 3.81, 32.4], [1.89, 1.14, 32.4], [0.01, 2.47, 30.98], [0.01, 5.14, 30.98], [1.89, 1.13, 29.57], [1.9, 3.81, 29.56], [0.01, 5.15, 28.06], [0.01, 2.45, 28.14], [1.9, 3.78, 26.78], [1.9, 1.16, 26.7]], "relaxed_positions_A": [[1.89, 4.32, 6.68], [0.0, 5.28, 7.65], [1.89, 2.82, 7.76], [0.0, 2.53, 7.58], [1.89, 1.28, 8.89], [1.89, 3.9, 9.21], [3.77, 2.65, 10.39], [1.89, 0.0, 10.37], [0.0, 0.02, 10.37], [1.89, 4.06, 11.78], [1.89, 1.38, 11.66], [0.0, 0.0, 13.04], [1.89, 2.67, 13.04], [0.0, 2.67, 13.04], [1.89, 1.33, 14.38], [1.89, 4.0, 14.38], [0.0, 2.67, 15.71], [1.89, 0.0, 15.71], [0.0, 0.0, 15.71], [1.89, 4.0, 17.05], [1.89, 1.33, 17.05], [0.0, 0.0, 18.38], [1.89, 2.67, 18.38], [0.0, 2.67, 18.38], [1.89, 1.39, 19.79], [1.89, 4.06, 19.65], [3.77, 2.67, 21.04], [1.89, 5.32, 21.07], [0.0, 0.02, 21.07], [1.89, 3.87, 22.23], [1.89, 1.18, 22.59], [0.0, 5.37, 23.83], [1.89, 2.73, 23.64], [0.0, 2.58, 23.67], [1.89, 4.15, 24.79], [0.01, 5.15, 39.42], [0.01, 2.43, 39.42], [1.89, 3.79, 38.12], [1.89, 1.13, 38.09], [0.01, 2.46, 36.68], [0.01, 5.13, 36.68], [1.89, 1.13, 35.27], [1.89, 3.8, 35.26], [0.01, 5.13, 33.86], [0.01, 2.46, 33.86], [1.89, 3.79, 32.43], [1.89, 1.13, 32.42], [0.01, 2.46, 31.01], [0.01, 5.12, 31.01], [1.89, 1.12, 29.62], [1.89, 3.79, 29.58], [0.01, 5.15, 28.04], [0.01, 2.43, 28.13], [1.89, 3.75, 26.81], [1.89, 1.15, 26.68]], "largest_force_eV_per_A": 0.079}, "notes_on_the_results": {"warnings": ["LaAlO₃'s bare levels, and so the dipole, are those of its partly filled plane, and may be far from a real surface's. So may the line-up, where the crystals hardly bond."]}, "run_times": ["structure search with the learned potential PET-MAD and D3 (55 atoms): 130 s on 16 vCPUs (AMD EPYC).", "r²SCAN+rVV10 potentials and edges of a bulk crystal in our DFT code (5 atoms): 4 s on 16 vCPUs (AMD EPYC).", "HSE06 band edges of a bulk crystal in our DFT code (5 atoms): 5 s on 16 vCPUs (AMD EPYC).", "r²SCAN+rVV10 relaxation of a slab in our DFT code, 5 runs (20 to 55 atoms): 26 to 251 s each on 16 vCPUs (AMD EPYC, Intel Xeon).", "r²SCAN+rVV10 single point of a slab in our DFT code, 5 runs (20 to 55 atoms): 27 to 301 s each on 16 vCPUs (AMD EPYC, Intel Xeon)."]}